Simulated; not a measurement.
{"formula": "CaTa2O(P4O13)(P2O7)", "space_group": "C2/m", "property": "Bader charges", "method": {"name": "r²SCAN, with Bader's analysis of the density", "program": "our DFT code", "known_error": "In our tests on over 100 crystals, our DFT code's and VASP's mean charges of an element differed by 0.01 e in the median, and by about 0.3 e at most, in perchlorates, where our DFT code's match a calculation with all the electrons."}, "notes": ["Sites are numbered by element in the order of the structure's list, and are given only where an element's atoms differ by 0.05 e or more.", "A Bader charge is not an oxidation state: in a salt it's usually smaller, and in an alloy it also counts how the atoms share the space.", "Our own script averages the atoms' charges, and gives any maximum of the density on a bond between two like atoms of a non-metal or metalloid to those atoms.", "The values leave out spin–orbit coupling.", "The remaining notes are on the crystal's structure and ground state.", "In a wide-gap oxide of Ti, V, Nb, Ta, Mo or W, the gap in r²SCAN is typically 0 to 15% below the measured edge of absorption, by our tests."], "values": {"mean_charges_e": {"Ca": 1.7, "Ta": 3.13, "P": 3.91, "O": -1.49}, "charges_of_unlike_sites_e": {"Ta1": 3.19, "Ta2": 3.07, "O1": -1.59, "O2": -1.53, "O3": -1.61, "O4": -1.06, "O5": -1.53, "O6": -1.6, "O7": -1.44, "O8": -1.47, "O9": -1.46, "O10": -1.49, "O11": -1.54, "O12": -1.54, "O13": -1.48}, "mean_basin_volumes_Å3": {"Ca": 12.1, "Ta": 9.1, "P": 2.8, "O": 17.2}}, "structure": {"cell": {"a": 13.312, "b": 10.642, "c": 12.413, "beta": 96.08}, "sites": [["Ca", "4i", 0.2248, 0, 0.6334], ["Ta", "4g", 0, 0.2444, 0], ["Ta", "4i", 0.2867, 0, 0.3209], ["P", "4i", 0.1403, 0, 0.9088], ["P", "4i", 0.3434, 0, 0.043], ["P", "8j", 0.0597, 0.2644, 0.6027], ["P", "8j", 0.1108, 0.2399, 0.267], ["O", "4h", 0, 0.3321, 0.5], ["O", "4i", 0.1265, 0, 0.7896], ["O", "4i", 0.2595, 0, 0.9428], ["O", "4i", 0.2779, 0, 0.4601], ["O", "4i", 0.2974, 0, 0.1463], ["O", "8j", 0.0245, 0.1956, 0.3385], ["O", "8j", 0.0573, 0.2386, 0.1497], ["O", "8j", 0.0943, 0.3815, 0.9722], ["O", "8j", 0.0988, 0.1161, 0.9647], ["O", "8j", 0.1014, 0.3701, 0.6764], ["O", "8j", 0.1306, 0.1702, 0.5689], ["O", "8j", 0.1518, 0.364, 0.2991], ["O", "8j", 0.185, 0.1312, 0.2774]], "relaxed_in": "r²SCAN", "starting_structure": "a guess, made by putting other elements into another crystal's structure, and relaxing or resizing it with learned potentials"}, "ground_state": {"method": "r²SCAN", "program": "our DFT code", "energy_above_hull_meV_per_atom": 0, "magnetic_order": "none"}, "notes_on_the_results": {"notes": ["The basins leave out 6% of the cell, where the density is under 0.001 electrons per bohr³."]}, "run_times": {"this_property": ["Our DFT code, r²SCAN single point with Bader charges (60 atoms, 48 k-points): 56 s on 16 vCPUs (AMD EPYC)."]}}